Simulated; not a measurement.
{"material": "Pna2₁ ZnCl₂(010) on F-43m BN(110)", "family": "junctions of semiconductors and insulators", "design": {"substrate": "BN F-43m", "film": "ZnCl2", "fit": 1}, "method": "One abrupt interface between two stoichiometric slabs in vacuum, at 0 K, with the film strained to the substrate. Indices are on the axes of each space group's standard setting. Each crystal was relaxed beforehand in r²SCAN+rVV10 in VASP. The learned potential PET-MAD ranked its faces and endings, and with D3 chose the arrangement, and but for magnetic metals and some other magnets set the film's thinning and inner displacements and each slab's far face, which DFT holds as they are. r²SCAN+rVV10 in our DFT code (PAW, 480 eV, dipole correction) relaxed up to 6 Å on each side of the interface, and the same atoms of each slab alone, for up to three pairs of endings. The values are those of the pair with the highest work of separation less the cost of its two cuts, which is the potential's less what the bare slabs gain in DFT. Band edges are those of the unstrained bulk crystals in HSE06, plus any spin–orbit shift from r²SCAN in VASP, lined up by the atoms' potentials in each slab's middle, and followed to the interface along any field there.", "check_against_measurements": {"summary": "The valence offsets were compared with published measurements on 103 pairs, whatever face was measured, and the conduction offsets on 40, many of them derived from measured gaps. They were 0.91 and 0.93 eV off (root mean square). Half of the valence offsets were within 0.38 eV, but 19 missed by over 1 eV, and the worst by 3.9 eV. Sorted afterwards, those with a face that is said to be made neutral by a partly filled plane, or with a warning of a field, did no better than predicting no change, and those with a gap of over 6 eV were about 1.2 eV off. The work and the dipole are unchecked. About a fifth of the library was added after this comparison: most of its magnets, ordered alloys and semimetals, every crystal of over 24 atoms, and those with Pr, Nd or a noble gas.", "properties": {"valence offset": {"bar": "missed, with a mean error in a change of 0.92 eV, against a bar of 0.35 and 1.76 for predicting no change", "least_change_taken_as_resolved": "0.95 eV"}, "conduction offset": {"bar": "missed, with a mean error in a change of 0.70 eV, against a bar of 0.35 and 1.42 for predicting no change", "least_change_taken_as_resolved": "0.95 eV"}}}, "known_limit": "Our DFT code often warns that a k-mesh, which is shifted off Γ, lacks the crystal's symmetry. For 107 bulk crystals with that warning, the HSE06 gaps were within 0.1 eV of VASP's. Its effect on the slabs is untested.", "warnings": ["Nothing tests how far the two crystals would react in time, or whether this interface could be grown. Other faces, endings or oxygen contents can give very different values."], "substrate": {"formula": "BN", "space_group": "F-43m", "lattice_lengths_A": [3.611, 3.611, 3.611], "face": "(110)", "cells_in_the_ending": 1, "outer_planes_before_relaxing": "BN, BN at 1.3 Å, BN at 2.6 Å", "on_the_relaxed_bare_face": "each element's outermost atom lies at a depth of 0.0 Å for N and 0.2 Å for B", "hse06_gap_eV": 5.79, "r2scan_rvv10_gap_without_spin_orbit_coupling_eV": 4.96, "spin_orbit_coupling_included": false, "bare_ionisation_energy_eV": 7.96, "bare_electron_affinity_eV": 2.17}, "film": {"formula": "ZnCl2", "space_group": "Pna2_1", "lattice_lengths_A": [6.367, 7.531, 6.056], "face": "(010)", "cells_in_the_ending": 1, "outer_planes_before_relaxing": "ZnCl₂, ZnCl₂ at 1.9 Å", "on_the_relaxed_bare_face": "each element's outermost atom lies at a depth of 0.0 Å for Cl and 0.8 Å for Zn", "note": "The lattice lengths are the unstrained crystal's, and the bare levels the strained film's.", "hse06_gap_eV": 5.57, "r2scan_rvv10_gap_without_spin_orbit_coupling_eV": 4.61, "spin_orbit_coupling_included": true, "bare_ionisation_energy_eV": 9.1, "bare_electron_affinity_eV": 3.53}, "fit": "2 cells of ZnCl₂(010) on 9 of BN(110), with [001] along [1-11], in 83.0 Å² and 258 atoms; the film is strained by +4.2% and +3.3% in the plane and −2.7% along its normal", "values": {"valence_offset_eV": -0.57, "conduction_offset_eV": -0.8, "work_of_separation_J_per_m2": 0.45, "shortest_distance_across_A": 2.02, "interface_dipole_eV": 0.56, "alignment": "staggered (type II), with the lower conduction edge in ZnCl₂ and the higher valence edge in BN"}, "standard_errors": {"work_of_separation_J_per_m2": 0.02, "valence_offset_eV": 0.01, "conduction_offset_eV": 0.01, "interface_dipole_eV": 0.07, "shortest_distance_across_A": 0.01}, "definitions": {"valence_offset_eV": "The film's valence edge less the substrate's.", "conduction_offset_eV": "The film's conduction edge less the substrate's.", "work_of_separation_J_per_m2": "The energy to part the interface into two relaxed slabs, with the film still strained.", "shortest_distance_across_A": "The shortest distance between an atom of the substrate and one of the film.", "interface_dipole_eV": "How far joining raises the film's levels against the substrate's, from where a common vacuum level puts them.", "standard_errors": "Rough allowances for tied endings, a field in a slab, charge in r²SCAN's bands or a semimetal's gap on the k-mesh. They aren't statistical, and leave out the method's own error."}, "search": ["the learned potential PET-MAD, with D3's dispersion, relaxed 64 placings of 2 pairs of endings, and has a work of separation of 0.48 J/m² for this one", "BN ends, before relaxing and in one cell of its face, in BN, BN at 1.3 Å, BN at 2.6 Å", "ZnCl₂ ends, before relaxing and in one cell of its face, in ZnCl₂, ZnCl₂ at 1.9 Å"], "other_endings": ["in the same DFT with ZnCl₂ ending in another arrangement of the same planes, which ranks 0.02 J/m² behind: valence offset −0.59 eV, conduction offset −0.82 eV, dipole +0.41 eV and work of separation 0.42 J/m², with a bare ionisation energy of 8.97 eV for ZnCl₂ and Cl–B nearest across (its joined cell's furthest atom, of Cl, moved 1.19 Å)", "another pair of endings ties with the first, in this ranking or in the potential's alone, so its values could have come first"], "bonding": "shortest distance across 2.02 Å (Zn–N, the film's atom first); contacts within 1.17 times their covalent radii and 0.7 Å of both atoms' shortest: Zn–N 2.4 per nm² at 2.02–2.04 Å, Cl–B 2.4 per nm² at 2.03–2.12 Å", "structure": {"cell_A": [[-5.106, 3.611, 0.0], [-7.659, -10.832, 0.0], [0.0, 0.0, 44.8]], "symbols": "B N B N B N B N B N B N B N B N B N B N B N B N B N B N B N B N B N B N B N B N B N B N B N B N B N B N B N B N B N B N B N B N B N B N B N B N B N B N B N B N B N B N B N B N B N B N B N B N B N B N B N B N B N B N B N B N B N B N B N B N B N B N B N B N B N B N B N B N B N B N B N B N B N B N B N B N B N B N B N B N B N B N B N B N B N B N B N B N B N B N B N B N B N B N B N B N B N B N B N Zn Cl Cl Cl Cl Zn Zn Cl Cl Cl Cl Zn Zn Cl Cl Cl Cl Zn Zn Cl Cl Cl Cl Zn Zn Cl Cl Cl Cl Zn Zn Cl Cl Cl Cl Zn Zn Cl Cl Cl Cl Zn Zn Cl Cl Cl Cl Zn Zn Cl Cl Cl Cl Zn Zn Cl Cl Cl Cl Zn", "substrate_atoms": 198, "positions_from_the_learned_potential_A": [[-10.21, -3.8, 6.77], [-8.94, -4.46, 6.55], [-8.94, -5.42, 7.77], [-10.21, -6.3, 7.79], [-10.21, -7.22, 9.11], [-8.94, -4.51, 9.1], [-8.94, -5.42, 10.37], [-10.21, -6.32, 10.37], [-5.11, -7.22, 11.64], [-8.94, -4.51, 11.64], [-8.94, -5.42, 12.92], [-10.21, -6.32, 12.92], [-10.21, -7.22, 14.19], [-8.94, -4.51, 14.19], [-8.94, -5.42, 15.47], [-10.21, -6.32, 15.47], [-10.21, -7.22, 16.71], [-8.93, -4.52, 16.74], [-8.92, -5.41, 18.06], [-10.21, -6.29, 18.02], [-10.19, -7.36, 19.04], [-8.94, -4.51, 19.29], [-7.66, -3.8, 6.77], [-6.38, -4.46, 6.55], [-6.38, -5.42, 7.77], [-7.66, -6.3, 7.79], [-7.66, -7.22, 9.11], [-6.38, -4.51, 9.1], [-6.38, -5.42, 10.37], [-7.66, -6.32, 10.37], [-7.66, -3.61, 11.64], [-6.38, -4.51, 11.64], [-6.38, -5.42, 12.92], [-7.66, -6.32, 12.92], [-7.66, -7.22, 14.19], [-6.38, -4.51, 14.19], [-6.38, -5.42, 15.47], [-7.66, -6.32, 15.47], [-7.65, -7.22, 16.72], [-6.38, -4.52, 16.73], [-6.37, -5.43, 18.04], [-7.65, -6.3, 18.03], [-7.65, -7.41, 19.05], [-6.34, -4.52, 19.24], [-7.66, -0.19, 6.77], [-6.38, -0.85, 6.55], [-6.38, -1.81, 7.77], [-7.66, -2.69, 7.79], [-7.66, -3.61, 9.11], [-6.38, -0.9, 9.1], [-6.38, -1.81, 10.37], [-7.66, -2.71, 10.37], [-2.55, -3.61, 11.64], [-6.38, -0.9, 11.64], [-6.38, -1.81, 12.92], [-7.66, -2.71, 12.92], [-7.66, -3.61, 14.19], [-6.38, -0.9, 14.19], [-6.38, -1.81, 15.47], [-7.66, -2.71, 15.47], [-7.66, -3.62, 16.76], [-6.38, -0.91, 16.74], [-6.4, -1.81, 18.06], [-7.65, -2.7, 18.08], [-7.63, -3.77, 19.33], [-6.39, -0.83, 19.27], [-5.11, -3.8, 6.77], [-3.83, -4.46, 6.55], [-8.94, -1.81, 7.77], [-5.11, -6.3, 7.79], [-10.21, -3.61, 9.11], [-3.83, -4.51, 9.1], [-3.83, -5.42, 10.37], [-5.11, -6.32, 10.37], [-5.11, -3.61, 11.64], [-3.83, -4.51, 11.64], [-3.83, -5.42, 12.92], [-5.11, -6.32, 12.92], [-5.11, -7.22, 14.19], [-3.83, -4.51, 14.19], [-3.83, -5.42, 15.47], [-5.11, -6.32, 15.47], [-10.2, -3.62, 16.72], [-3.83, -4.52, 16.77], [-8.92, -1.85, 18.05], [-5.09, -6.32, 18.05], [-10.21, -3.83, 19.09], [-3.83, -4.43, 19.36], [-5.11, -0.19, 6.77], [-3.83, -0.85, 6.55], [-3.83, -1.81, 7.77], [-5.11, -2.69, 7.79], [-5.11, -3.61, 9.11], [-3.83, -0.9, 9.1], [-3.83, -1.81, 10.37], [-5.11, -2.71, 10.37], [-5.11, -0.0, 11.64], [-3.83, -0.9, 11.64], [-3.83, -1.81, 12.92], [-5.11, -2.71, 12.92], [-5.11, -3.61, 14.19], [-3.83, -0.9, 14.19], [-3.83, -1.81, 15.47], [-5.11, -2.71, 15.47], [-5.11, -3.62, 16.72], [-3.83, -0.9, 16.74], [-3.83, -1.79, 18.07], [-5.11, -2.69, 18.04], [-5.13, -3.79, 19.05], [-3.84, -0.88, 19.28], [-5.11, 3.42, 6.77], [-11.49, -8.07, 6.55], [-3.83, 1.8, 7.77], [-5.11, 0.92, 7.79], [-5.11, -0.0, 9.11], [-3.83, 2.71, 9.1], [-3.83, 1.81, 10.37], [-5.11, 0.9, 10.37], [-0.0, -0.0, 11.64], [-3.83, 2.71, 11.64], [-3.83, 1.81, 12.92], [-5.11, 0.9, 12.92], [-5.11, -0.0, 14.19], [-3.83, 2.71, 14.19], [-3.83, 1.81, 15.47], [-5.11, 0.9, 15.47], [-5.1, -0.01, 16.72], [-3.83, 2.71, 16.75], [-3.83, 1.79, 18.05], [-5.1, 0.93, 18.05], [-5.1, -0.2, 19.07], [-11.5, -8.01, 19.31], [-2.55, -0.19, 6.77], [-1.28, -0.85, 6.55], [-6.38, 1.8, 7.77], [-2.55, -2.69, 7.79], [-7.66, -0.0, 9.11], [-1.28, -0.9, 9.1], [-6.38, 1.81, 10.37], [-2.55, -2.71, 10.37], [-2.55, -0.0, 11.64], [-1.28, -0.9, 11.64], [-6.38, 1.81, 12.92], [-2.55, -2.71, 12.92], [-2.55, -3.61, 14.19], [-1.28, -0.9, 14.19], [-1.28, -1.81, 15.47], [-2.55, -2.71, 15.47], [-7.66, -0.01, 16.72], [-1.28, -0.9, 16.74], [-1.28, -1.79, 18.06], [-2.56, -2.68, 18.05], [-7.63, -0.15, 19.06], [-1.26, -0.84, 19.24], [-10.21, -7.41, 6.77], [-8.94, -8.07, 6.55], [-8.94, -9.03, 7.77], [-2.55, 0.92, 7.79], [-2.55, -0.0, 9.11], [-8.94, -8.13, 9.1], [-8.94, -9.03, 10.37], [-2.55, 0.9, 10.37], [-10.21, -7.22, 11.64], [-8.94, -8.12, 11.64], [-8.94, -9.03, 12.92], [-2.55, 0.9, 12.92], [-2.55, -0.0, 14.19], [-8.94, -8.12, 14.19], [-8.94, -9.03, 15.47], [-2.55, 0.9, 15.47], [-2.55, 0.0, 16.75], [-8.94, -8.12, 16.73], [-8.95, -9.02, 18.05], [-2.56, 0.93, 18.07], [-2.56, -0.1, 19.3], [-8.94, -8.03, 19.27], [-7.66, -7.41, 6.77], [-6.38, -8.07, 6.55], [-11.49, -5.42, 7.77], [-7.66, -9.91, 7.79], [-5.11, 3.61, 9.11], [-6.38, -8.13, 9.1], [-11.49, -5.42, 10.37], [-7.66, -9.93, 10.37], [-7.66, -7.22, 11.64], [-6.38, -8.12, 11.64], [-11.49, -5.42, 12.92], [-7.66, -9.93, 12.92], [0.0, 0.0, 14.19], [-6.38, -8.12, 14.19], [-6.38, -9.03, 15.47], [-7.66, -9.93, 15.47], [-0.01, -0.01, 16.71], [-6.38, -8.13, 16.73], [-6.39, -9.02, 18.03], [-7.67, -9.9, 18.02], [-5.14, 3.46, 19.03], [-6.39, -8.1, 19.25], [-10.26, -5.65, 37.49], [-8.43, -6.36, 38.25], [-7.21, -10.11, 37.83], [-5.45, -7.4, 36.25], [-6.76, -3.82, 36.12], [-8.67, -2.57, 36.1], [-9.33, -8.93, 34.25], [-7.52, -10.3, 34.21], [-8.73, -6.73, 34.25], [-6.81, -4.01, 32.44], [-5.62, -7.58, 32.44], [-7.44, -6.2, 32.44], [-10.63, -5.29, 30.59], [-8.72, -6.55, 30.58], [-7.38, -10.22, 30.58], [-5.46, -7.51, 28.78], [-6.8, -3.84, 28.78], [-8.71, -2.58, 28.77], [-9.35, -8.91, 26.93], [-7.53, -10.28, 26.92], [-8.73, -6.72, 26.92], [-6.83, -4.01, 25.12], [-5.86, -7.75, 25.01], [-7.51, -6.18, 25.06], [-10.5, -4.93, 22.92], [-8.68, -6.28, 23.09], [-12.02, -6.55, 22.31], [-5.68, -6.58, 21.72], [-7.34, -3.05, 21.15], [-3.92, -5.2, 21.22], [-6.43, -0.24, 37.49], [-4.6, -0.95, 38.25], [-3.38, -4.7, 37.83], [-1.62, -1.98, 36.25], [-2.93, 1.6, 36.12], [-4.84, 2.85, 36.1], [-5.5, -3.51, 34.25], [-3.69, -4.89, 34.21], [-4.9, -1.31, 34.25], [-2.98, 1.41, 32.44], [-1.79, -2.16, 32.44], [-3.61, -0.78, 32.44], [-6.8, 0.13, 30.59], [-4.89, -1.13, 30.58], [-3.55, -4.8, 30.58], [-1.63, -2.1, 28.78], [-2.97, 1.57, 28.78], [-4.88, 2.84, 28.77], [-5.52, -3.49, 26.93], [-3.7, -4.87, 26.92], [-4.9, -1.3, 26.92], [-2.91, 1.34, 25.07], [-1.6, -2.14, 25.31], [-3.47, -0.87, 25.2], [-6.54, 0.09, 23.53], [-4.81, -1.35, 23.43], [-3.54, -4.34, 23.28], [-6.13, 1.32, 21.7], [-2.49, 0.7, 21.18], [-4.08, 2.27, 21.27]], "relaxed_positions_A": [[-10.21, -3.8, 6.77], [-8.94, -4.46, 6.55], [-8.94, -5.42, 7.77], [-10.21, -6.3, 7.79], [-10.21, -7.22, 9.11], [-8.94, -4.51, 9.1], [-8.94, -5.42, 10.37], [-10.21, -6.32, 10.37], [-5.11, -7.22, 11.64], [-8.94, -4.51, 11.64], [-8.94, -5.42, 12.92], [-10.21, -6.32, 12.92], [-10.21, -7.22, 14.19], [-8.94, -4.51, 14.19], [-8.94, -5.42, 15.47], [-10.21, -6.32, 15.47], [-10.21, -7.23, 16.72], [-8.93, -4.52, 16.74], [-8.92, -5.42, 18.07], [-10.21, -6.3, 18.02], [-10.19, -7.37, 19.06], [-8.94, -4.52, 19.3], [-7.66, -3.8, 6.77], [-6.38, -4.46, 6.55], [-6.38, -5.42, 7.77], [-7.66, -6.3, 7.79], [-7.66, -7.22, 9.11], [-6.38, -4.51, 9.1], [-6.38, -5.42, 10.37], [-7.66, -6.32, 10.37], [-7.66, -3.61, 11.64], [-6.38, -4.51, 11.64], [-6.38, -5.42, 12.92], [-7.66, -6.32, 12.92], [-7.66, -7.22, 14.19], [-6.38, -4.51, 14.19], [-6.38, -5.42, 15.47], [-7.66, -6.32, 15.47], [-7.66, -7.23, 16.72], [-6.38, -4.52, 16.73], [-6.37, -5.44, 18.05], [-7.65, -6.31, 18.03], [-7.65, -7.41, 19.06], [-6.34, -4.53, 19.25], [-7.66, -0.19, 6.77], [-6.38, -0.85, 6.55], [-6.38, -1.81, 7.77], [-7.66, -2.69, 7.79], [-7.66, -3.61, 9.11], [-6.38, -0.9, 9.1], [-6.38, -1.81, 10.37], [-7.66, -2.71, 10.37], [-2.55, -3.61, 11.64], [-6.38, -0.9, 11.64], [-6.38, -1.81, 12.92], [-7.66, -2.71, 12.92], [-7.66, -3.61, 14.19], [-6.38, -0.9, 14.19], [-6.38, -1.81, 15.47], [-7.66, -2.71, 15.47], [-7.66, -3.62, 16.76], [-6.39, -0.91, 16.74], [-6.4, -1.83, 18.08], [-7.66, -2.72, 18.08], [-7.63, -3.78, 19.31], [-6.39, -0.84, 19.27], [-5.11, -3.8, 6.77], [-3.83, -4.46, 6.55], [-8.94, -1.81, 7.77], [-5.11, -6.3, 7.79], [-10.21, -3.61, 9.11], [-3.83, -4.51, 9.1], [-3.83, -5.42, 10.37], [-5.11, -6.32, 10.37], [-5.11, -3.61, 11.64], [-3.83, -4.51, 11.64], [-3.83, -5.42, 12.92], [-5.11, -6.32, 12.92], [-5.11, -7.22, 14.19], [-3.83, -4.51, 14.19], [-3.83, -5.42, 15.47], [-5.11, -6.32, 15.47], [-10.2, -3.63, 16.73], [-3.82, -4.52, 16.77], [-8.92, -1.86, 18.06], [-5.09, -6.33, 18.06], [-10.21, -3.84, 19.1], [-3.82, -4.43, 19.37], [-5.11, -0.19, 6.77], [-3.83, -0.85, 6.55], [-3.83, -1.81, 7.77], [-5.11, -2.69, 7.79], [-5.11, -3.61, 9.11], [-3.83, -0.9, 9.1], [-3.83, -1.81, 10.37], [-5.11, -2.71, 10.37], [-5.11, 0.0, 11.64], [-3.83, -0.9, 11.64], [-3.83, -1.81, 12.92], [-5.11, -2.71, 12.92], [-5.11, -3.61, 14.19], [-3.83, -0.9, 14.19], [-3.83, -1.81, 15.47], [-5.11, -2.71, 15.47], [-5.11, -3.62, 16.73], [-3.83, -0.91, 16.75], [-3.84, -1.81, 18.08], [-5.11, -2.71, 18.05], [-5.13, -3.8, 19.06], [-3.85, -0.88, 19.29], [-5.11, 3.42, 6.77], [-11.49, -8.07, 6.55], [-3.83, 1.8, 7.77], [-5.11, 0.92, 7.79], [-5.11, -0.0, 9.11], [-3.83, 2.71, 9.1], [-3.83, 1.81, 10.37], [-5.11, 0.9, 10.37], [0.0, 0.0, 11.64], [-3.83, 2.71, 11.64], [-3.83, 1.81, 12.92], [-5.11, 0.9, 12.92], [-5.11, 0.0, 14.19], [-3.83, 2.71, 14.19], [-3.83, 1.81, 15.47], [-5.11, 0.9, 15.47], [-5.11, -0.02, 16.73], [-3.83, 2.7, 16.75], [-3.83, 1.78, 18.05], [-5.1, 0.92, 18.06], [-5.1, -0.21, 19.08], [-11.5, -8.02, 19.32], [-2.55, -0.19, 6.77], [-1.28, -0.85, 6.55], [-6.38, 1.8, 7.77], [-2.55, -2.69, 7.79], [-7.66, -0.0, 9.11], [-1.28, -0.9, 9.1], [-6.38, 1.81, 10.37], [-2.55, -2.71, 10.37], [-2.55, 0.0, 11.64], [-1.28, -0.9, 11.64], [-6.38, 1.81, 12.92], [-2.55, -2.71, 12.92], [-2.55, -3.61, 14.19], [-1.28, -0.9, 14.19], [-1.28, -1.81, 15.47], [-2.55, -2.71, 15.47], [-7.65, -0.01, 16.73], [-1.28, -0.9, 16.74], [-1.27, -1.8, 18.07], [-2.55, -2.69, 18.05], [-7.63, -0.15, 19.07], [-1.26, -0.84, 19.25], [-10.21, -7.41, 6.77], [-8.94, -8.07, 6.55], [-8.94, -9.03, 7.77], [-2.55, 0.92, 7.79], [-2.55, -0.0, 9.11], [-8.94, -8.13, 9.1], [-8.94, -9.03, 10.37], [-2.55, 0.9, 10.37], [-10.21, -7.22, 11.64], [-8.94, -8.12, 11.64], [-8.94, -9.03, 12.92], [-2.55, 0.9, 12.92], [-2.55, 0.0, 14.19], [-8.94, -8.12, 14.19], [-8.94, -9.03, 15.47], [-2.55, 0.9, 15.47], [-2.56, -0.0, 16.76], [-8.94, -8.13, 16.74], [-8.96, -9.03, 18.07], [-2.56, 0.92, 18.07], [-2.57, -0.12, 19.28], [-8.94, -8.04, 19.28], [-7.66, -7.41, 6.77], [-6.38, -8.07, 6.55], [-11.49, -5.42, 7.77], [-7.66, -9.91, 7.79], [-5.11, 3.61, 9.11], [-6.38, -8.13, 9.1], [-11.49, -5.42, 10.37], [-7.66, -9.93, 10.37], [-7.66, -7.22, 11.64], [-6.38, -8.12, 11.64], [-11.49, -5.42, 12.92], [-7.66, -9.93, 12.92], [0.0, 0.0, 14.19], [-6.38, -8.12, 14.19], [-6.38, -9.03, 15.47], [-7.66, -9.93, 15.47], [-0.01, -0.01, 16.72], [-6.38, -8.13, 16.73], [-6.39, -9.04, 18.05], [-7.67, -9.9, 18.02], [-5.14, 3.47, 19.04], [-6.4, -8.11, 19.26], [-10.26, -5.67, 37.47], [-8.42, -6.38, 38.23], [-7.2, -10.13, 37.81], [-5.44, -7.42, 36.22], [-6.75, -3.84, 36.09], [-8.66, -2.58, 36.07], [-9.33, -8.95, 34.22], [-7.51, -10.32, 34.19], [-8.72, -6.74, 34.23], [-6.8, -4.03, 32.42], [-5.61, -7.59, 32.42], [-7.43, -6.21, 32.41], [-10.62, -5.3, 30.56], [-8.71, -6.56, 30.56], [-7.37, -10.24, 30.56], [-5.45, -7.53, 28.75], [-6.8, -3.86, 28.75], [-8.7, -2.6, 28.75], [-9.34, -8.92, 26.9], [-7.52, -10.3, 26.89], [-8.72, -6.73, 26.9], [-6.82, -4.02, 25.1], [-5.82, -7.74, 25.03], [-7.49, -6.2, 25.04], [-10.49, -4.95, 22.93], [-8.68, -6.32, 23.09], [-12.01, -6.57, 22.34], [-5.66, -6.61, 21.75], [-7.33, -3.09, 21.19], [-3.9, -5.22, 21.22], [-6.43, -0.26, 37.47], [-4.59, -0.96, 38.23], [-3.37, -4.71, 37.81], [-1.61, -2.0, 36.22], [-2.92, 1.58, 36.09], [-4.83, 2.83, 36.07], [-5.5, -3.53, 34.22], [-3.68, -4.9, 34.19], [-4.89, -1.33, 34.23], [-2.97, 1.39, 32.42], [-1.78, -2.18, 32.42], [-3.6, -0.8, 32.41], [-6.79, 0.11, 30.56], [-4.88, -1.15, 30.56], [-3.54, -4.82, 30.56], [-1.62, -2.11, 28.75], [-2.97, 1.55, 28.75], [-4.87, 2.82, 28.75], [-5.51, -3.51, 26.9], [-3.69, -4.89, 26.89], [-4.89, -1.32, 26.9], [-2.91, 1.33, 25.05], [-1.59, -2.16, 25.33], [-3.46, -0.89, 25.16], [-6.54, 0.06, 23.55], [-4.81, -1.37, 23.41], [-3.54, -4.37, 23.31], [-6.16, 1.31, 21.73], [-2.5, 0.69, 21.24], [-4.1, 2.23, 21.26]], "largest_force_eV_per_A": 0.181}, "run_times": ["structure search with the learned potential PET-MAD and D3 (258 atoms): 1,041 s on 16 vCPUs (AMD EPYC).", "r²SCAN+rVV10 potentials and edges of a bulk crystal in our DFT code, 2 runs (2 to 12 atoms): 5 to 7 s each on 16 vCPUs (AMD EPYC).", "HSE06 band edges of a bulk crystal in our DFT code, 2 runs (2 to 12 atoms): 6 to 11 s each on 16 vCPUs (AMD EPYC).", "r²SCAN+rVV10 relaxation of a slab in our DFT code, 5 runs (60 to 258 atoms): 51 to 1,804 s each on 16 vCPUs (Intel Xeon).", "r²SCAN+rVV10 single point of a slab in our DFT code, 5 runs (60 to 258 atoms): 43 to 281 s each on 16 vCPUs (AMD EPYC, Intel Xeon)."]}